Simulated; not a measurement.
{"formula": "HfO(SO4)", "space_group": "Pnma", "property": "lattice thermal conductivity", "of": {"temperature_K": 300}, "method": {"name": "harmonic phonons by finite displacements in r²SCAN", "program": "Our DFT code for the forces and phonopy 4.13 for the interpolation, with our own scripts for the force constants and sums", "known_error": "In our tests of r²SCAN, 11 of 136 crystals with a measured structure had an imaginary mode, and in 7 crystals whose lowest mode was at 20i to 73i cm⁻¹, VASP's lay within 9 cm⁻¹ of it."}, "notes": ["Wavevectors q are in the reciprocal axes of the conventional cell.", "The values leave out spin–orbit coupling.", "The remaining notes are on the crystal's structure and ground state.", "The gap in r²SCAN is typically 20 to 30% too narrow, by our tests."], "caution": "Some of these results are doubtful; see the notes after them.", "structure": {"cell": {"a": 11.591, "b": 5.527, "c": 6.923}, "sites": [["Hf", "4c", 0.0606, 0.25, 0.1619], ["S", "4c", 0.3461, 0.25, 0.9737], ["O", "4a", 0, 0, 0], ["O", "4c", 0.2247, 0.25, 0.037], ["O", "4c", 0.4191, 0.25, 0.1483], ["O", "8d", 0.1323, 0.5304, 0.3617]], "relaxed_in": "r²SCAN", "starting_structure": "a guess, made by putting other elements into another crystal's structure, and relaxing or resizing it with learned potentials"}, "values": {"conductivity_W_per_m_K": null}, "ground_state": {"method": "r²SCAN", "program": "our DFT code", "energy_above_hull_meV_per_atom": 8, "magnetic_order": "none"}, "notes_on_the_results": {"notes": ["No conductivity was calculated, since the Boltzmann equation needs every phonon to be real.", "There are imaginary modes at 7 of the 8 wavevectors that were calculated. The lowest calculated mode is 64i cm⁻¹ at q = (1/2, 0, 1/2). It has 99% of its kinetic energy on O. O moves furthest. So the crystal would distort at 0 K, unless zero-point motion prevents it. Heat can make such a structure stable, which harmonic phonons can't show."]}, "run_times": {"this_property": ["Our DFT code, r²SCAN single point (28 atoms, 32 k-points): 32 s on 4 vCPUs (AMD EPYC).", "Our DFT code, r²SCAN single point, 112 runs: from 9 s (28 atoms, 32 k-points) to 35 s (56 atoms, 16 k-points) on 16 vCPUs, summing to 37 min.", "Our DFT code, r²SCAN DFPT permittivity and Born charges with their ground state (28 atoms, 24 k-points, further k-points of its own for the field's response): 23 s on 16 vCPUs (AMD EPYC).", "phonopy, phonon spectrum and thermal properties from given force constants (28 atoms): 6 s on 4 vCPUs (AMD EPYC).", "phonopy, phonon density of states from given force constants (28 atoms): 4 s on 4 vCPUs (AMD EPYC).", "Together these used 10 vCPU-hours."]}}